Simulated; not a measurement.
{"property": "ideal strength in uniaxial strain", "host": "NbAl3", "host_structure": "D0₂₂", "load": "uniaxial strain normal to (0 0 1)", "series": ["Ideal strengths of D0₂₂ NbAl3", "The ideal strength of D0₂₂ crystals in uniaxial strain normal to (0 0 1)"], "definition": "The crystal is stretched along z, the normal to (0 0 1), with that plane's lattice held, as in a film on a rigid substrate. Its atoms relax, and its planes may slide. The x axis is along [1 0 0]. The ideal strength is the first peak of the true stress against the engineering strain, along a path that keeps the cell's periodicity and the symmetry that the load leaves. It is an upper bound for a crystal with no defects, and real ones usually fail far below it.", "method": "r²SCAN, PBEsol and RPBE each relaxed the crystal and followed its own path, in VASP 6.6.1 (a patched build), in a cell of 4 atoms with 3,087 k-points and Methfessel–Paxton smearing of 0.2 eV. All values are from plane waves to 600 eV and the PAW datasets Nb_sv_GW and Al. Stresses were corrected for the basis's Pulay stress. An optimiser of ours relaxed whatever the load's symmetry leaves free, until what was left should change the stress by about 1% or 0.02 GPa, though a point, even the peak, can be some 6% high where the crystal is about to give way. A fall of under 2% or 0.12 GPa isn't counted as a peak. The peak is the highest calculated point, so its strain can be off by half a step, and its stress can be about 2% low. The runs had no spin, and at the highest stress a start from parallel moments found no lower state. r²SCAN's path was tested near its highest stress, and further back if it was unstable there. The test took the phonons by finite displacements (Phonopy), at the 8 wavevectors of a supercell of 32 atoms with 128 k-points, and long waves in every direction from the elastic constants under that stress. It misses instabilities at other wavevectors, and any that has healed by that strain. Wavevectors are in the conventional cell's reciprocal vectors. A long wave's stiffness isn't given where a phonon at Γ is imaginary. There is no spin–orbit coupling, zero-point motion or temperature.", "known_errors": "Values of this sort haven't been checked against measurements. In a sample of cases, a finer k-mesh with less smearing moved most peaks by under 1%, but several metals' by up to 7%. Where a curve pauses, the mesh can also decide whether that pause counts as the first peak, and so change the value severalfold. Single points in a second code, our DFT code, on the same structures gave most peak stresses within 2%, and all over 1 GPa within 6%. A metal's first slope is less certain than its peak. ", "peak_stress_GPa": {"r2SCAN": 32.1, "PBEsol": 31.0, "RPBE": 27.8}, "agreement": "The methods span 4.3 GPa, or 14% of their mean size.", "strain_at_the_peak_percent": {"r2SCAN": 24.0, "PBEsol": 24.0, "RPBE": 24.0}, "how_the_path_ends": {"r2SCAN, PBEsol and RPBE": "The stress passes through a smooth peak."}, "earlier_instability": "In r²SCAN the path becomes unstable at about 16.6% strain and 29.4 GPa, which is 91% of its highest stress, by a soft phonon at q = (0.5, 0.5, 0). Beyond that the crystal would leave this path. It may fail there, or turn into a less symmetric form that carries more, which wasn't followed.", "peak_stress_over_modulus_under_this_load_r2SCAN": 0.11, "unstrained_crystal": {"space_group": "I4/mmm (139)", "conventional_cell_to_which_the_indices_refer": {"r2SCAN": {"a_ang": 3.832, "c_ang": 8.572}, "PBEsol": {"a_ang": 3.825, "c_ang": 8.571}, "RPBE": {"a_ang": 3.874, "c_ang": 8.68}}, "modulus_under_this_load_from_the_elastic_constants_r2SCAN_GPa": 293, "the_same_from_a_parabola_through_the_path's_first_three_points_r2SCAN_GPa": 292, "structure_r2SCAN": {"cell_ang": [[-1.916, 1.916, 4.286], [1.916, -1.916, 4.286], [1.916, 1.916, -4.286]], "atoms_ang": ["Nb 0.000 0.000 0.000", "Al 0.000 0.000 4.286", "Al 0.000 1.916 2.143", "Al 1.916 0.000 2.143"]}}, "path_r2SCAN": {"columns": ["strain_percent", "stress_GPa", "energy_meV_per_atom", "volume_change_percent", "the_Nb–Al_bond_that_stretches_most_ang"], "rows": ["0.0 | 0.01 | 0.0 | 0.0 | 2.875", "1.2 | 3.41 | 2.0 | 1.2 | 2.894", "3.0 | 8.12 | 12.3 | 3.0 | 2.923", "6.0 | 14.9 | 46.6 | 6.0 | 2.972", "9.0 | 20.5 | 99.1 | 9.0 | 3.021", "12.0 | 24.9 | 166.3 | 12.0 | 3.071", "15.0 | 28.2 | 244.8 | 15.0 | 3.122", "18.0 | 30.4 | 331.5 | 18.0 | 3.173", "21.0 | 31.7 | 423.2 | 21.0 | 3.224", "24.0 | 32.1 | 517.5 | 24.0 | 3.276", "27.0 | 31.9 | 612.1 | 27.0 | 3.328", "30.0 | 31.1 | 705.1 | 30.0 | 3.381"]}, "tests_of_stability_r2SCAN": {"columns": ["strain_percent", "lowest_phonon", "stiffness_of_the_softest_long_wave_GPa"], "rows": ["12.0 | 2.79 THz at q = (0.5, 0.5, 0) | 48.7", "15.0 | 1.62 THz at q = (0.5, 0.5, 0) | 40.0", "18.0 | 1.50i THz at q = (0.5, 0.5, 0) | 29.5", "21.0 | 2.71i THz at q = (0.5, 0.5, 0) | –"]}, "path_PBEsol_strain_percent_and_stress_GPa": "0.0 0.0; 1.2 3.3; 3.0 7.86; 6.0 14.4; 9.0 19.8; 12.0 24.0; 15.0 27.1; 18.0 29.3; 21.0 30.5; 24.0 31.0; 27.0 30.8; 30.0 30.1", "path_RPBE_strain_percent_and_stress_GPa": "0.0 0.0; 1.2 3.03; 3.0 7.21; 6.0 13.2; 9.0 18.1; 12.0 21.9; 15.0 24.7; 18.0 26.5; 21.0 27.5; 24.0 27.8; 27.0 27.4; 30.0 26.7", "at_the_highest_stress_r2SCAN": {"space_group": "I4/mmm (139)", "stresses_xx_yy_zz_yz_xz_xy_GPa_tension_positive": [4.26, 4.26, 32.1, 0.0, 0.0, 0.0], "bonds_in_the_cell_with_their_lengths_unstrained_and_here_ang": ["8 Nb–Al: 2.87 to 3.28", "8 Al–Al: 2.87 to 3.28", "4 Nb–Al: 2.71 to 2.71", "4 Al–Al: 2.71 to 2.71"], "structure": {"cell_ang": [[-1.916, 1.916, 5.315], [1.916, -1.916, 5.315], [1.916, 1.916, -5.315]], "atoms_ang": ["Nb 0.000 0.000 0.000", "Al 0.000 0.000 5.315", "Al 0.000 1.916 2.657", "Al 1.916 0.000 2.657"]}}, "run_times": ["r²SCAN relaxation of the crystal, in VASP (4 atoms): 722 s on 16 vCPUs (Intel Xeon).", "r²SCAN relaxations along the path, in VASP, 2 runs (4 atoms): 330 to 1,232 s each on 16 vCPUs (AMD EPYC).", "r²SCAN single point at the peak, and a trial of moments, in VASP (4 atoms): 500 s on 16 vCPUs (AMD EPYC).", "r²SCAN phonons and stiffness of the unstrained crystal, in VASP (32 atoms): 5,126 s on 32 vCPUs (AMD EPYC).", "r²SCAN phonons and stiffness of the strained crystal, in VASP, 4 runs (32 atoms): 2,799 to 6,757 s each on 32 vCPUs (AMD EPYC, Intel Xeon).", "PBEsol relaxation of the crystal, in VASP (4 atoms): 96 s on 16 vCPUs (AMD EPYC).", "PBEsol relaxations along the path, in VASP (4 atoms): 347 s on 16 vCPUs (Intel Xeon).", "RPBE relaxation of the crystal, in VASP (4 atoms): 73 s on 16 vCPUs (AMD EPYC).", "RPBE relaxations along the path, in VASP (4 atoms): 639 s on 16 vCPUs (AMD EPYC)."]}